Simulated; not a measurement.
{"material": "P4/mbm Nb₃B₂(110) on P3₁21 AlPO₄(0001)", "family": "metals on semiconductors and insulators", "design": {"substrate": "AlPO4", "film": "Nb3B2", "fit": 1}, "method": "One abrupt interface between two stoichiometric slabs in vacuum, at 0 K, with the film strained to the substrate. Indices are on the axes of each space group's standard setting. Each crystal was relaxed beforehand in r²SCAN+rVV10 in VASP. The learned potential PET-MAD ranked its faces and endings, and with D3 chose the arrangement, and but for magnetic metals and some other magnets set the film's thinning and inner displacements and each slab's far face, which DFT holds as they are. r²SCAN+rVV10 in our DFT code (PAW, 480 eV, dipole correction) relaxed up to 6 Å on each side of the interface, and the same atoms of each slab alone, for up to three pairs of endings. The values are those of the pair with the highest work of separation less the cost of its two cuts, which is the potential's less what the bare slabs gain in DFT. Band edges are those of the unstrained bulk crystals in HSE06, plus any spin–orbit shift from r²SCAN in VASP, lined up by the atoms' potentials in each slab's middle, and followed to the interface along any field there.", "check_against_measurements": {"summary": "The barriers were compared with published measurements on 249 pairs, whatever face was measured and with a pair's two barriers related by its measured gap, and were 0.45 eV off for electrons and 0.53 for holes (root mean square), with the largest misses on wide gaps. Their differences between two substrates under one metal beat predicting none, though for electrons only narrowly without the gaps of over 5 eV, but those between two metals on one substrate didn't: they were 0.44 eV off against 0.38, though 70% of those measured at 0.2 eV or more had the right sign. The works were compared with those of 62 pairs, mostly from liquid drops on ceramics or glass and then raised by 28% (the median by which the solid metals' calculated surface energies exceed their liquids' measured surface tensions), and were 0.76 J/m² too high on average, most of all on nitrides, SiC and diamond, and their differences were worse than predicting none (1.04 against 0.54 J/m²). The dipole is unchecked. Where two metals' barriers were calculated to differ by 0.65 eV or more, the measured difference was typically a third of that, so a ranking of metals is the calculation's, and may not hold in real contacts. The 25 electron barriers that were calculated at 0.6 eV or less, with 1.5 eV or more for holes, were 0.5 eV too low on average. About a fifth of the library was added after this comparison: most of its magnets, ordered alloys and semimetals, every crystal of over 24 atoms, and those with Pr, Nd or a noble gas. Eleven electron barriers with those metals, seven of them Cr's, were then 0.77 eV off, or 0.43 without Cr on BN, which was 2.2 eV too low. Three more were stopped unfinished.", "properties": {"electron barrier": {"bar": "missed, with an error in a change of substrate of 0.63 eV, against a bar of 0.40 and 1.31 for predicting no change", "least_change_taken_as_resolved": "0.65 eV"}, "hole barrier": {"bar": "missed, with an error in a change of substrate of 0.80 eV, against a bar of 0.40 and 1.71 for predicting no change", "least_change_taken_as_resolved": "0.8 eV"}}, "failed": {"a barrier's change between two metals on one substrate": "an error of 0.44 eV, against a bar of 0.40 and 0.38 for predicting no change", "work of separation": "an error in a change of 1.04 J/m², against a bar of 0.45 and 0.54 for predicting no change"}}, "known_limit": "Against measurements of liquid metals on crystals with a gap, this method's works of separation did worse than predicting no change. They are those of ideal, clean faces, and can be many times the measured ones, above all on diamond, SiC and nitrides.", "warnings": ["Nothing tests how far the two crystals would react in time, or whether this interface could be grown. Other faces, endings or oxygen contents can give very different values."], "caution": "Some of these results are doubtful; see the notes after them.", "substrate": {"formula": "AlPO4", "space_group": "P3_121", "lattice_lengths_A": [4.892, 4.892, 10.883], "face": "(0001)", "cells_in_the_ending": 2, "outer_planes_before_relaxing": "Al, O₂ at 0.7 Å, O₂ at 1.3 Å, P₂ at 1.8 Å", "on_the_relaxed_bare_face": "each element's outermost atom lies at a depth of 0.0 Å for O, 0.5 Å for Al and 1.3 Å for P", "hse06_gap_eV": 7.84, "r2scan_rvv10_gap_without_spin_orbit_coupling_eV": 6.56, "spin_orbit_coupling_included": false, "bare_ionisation_energy_eV": 9.14, "bare_electron_affinity_eV": 1.3}, "film": {"formula": "Nb3B2", "space_group": "P4/mbm", "lattice_lengths_A": [6.195, 6.195, 3.289], "face": "(110)", "cells_in_the_ending": 1, "outer_planes_before_relaxing": "Nb, Nb at 0.6 Å, B at 1.3 Å, Nb₂B₂ at 2.2 Å (the cut goes through a plane of Nb₂, and leaves it partly filled, with Nb)", "on_the_relaxed_bare_face": "each element's outermost atom lies at a depth of 0.0 Å for Nb and 1.4 Å for B", "note": "The lattice lengths are the unstrained crystal's, and the bare levels the strained film's.", "bare_work_function_eV": 3.73}, "fit": "3 cells of Nb₃B₂(110) on 4 of AlPO₄(0001), with [1-10] along [01-10], in 82.9 Å² and 234 atoms; the film is strained by −0.8% and −3.3% in the plane and +1.3% along its normal", "values": {"electron_barrier_eV": 2.42, "hole_barrier_eV": 5.42, "work_of_separation_J_per_m2": 2.47, "shortest_distance_across_A": 2.16, "interface_dipole_eV": 0.02}, "standard_errors": {}, "definitions": {"electron_barrier_eV": "The substrate's conduction edge less the Fermi level.", "hole_barrier_eV": "The Fermi level less the substrate's valence edge.", "work_of_separation_J_per_m2": "The energy to part the interface into two relaxed slabs, with the film still strained.", "shortest_distance_across_A": "The shortest distance between an atom of the substrate and one of the film.", "interface_dipole_eV": "How far joining raises the film's levels against the substrate's, from where a common vacuum level puts them."}, "search": ["the learned potential PET-MAD, with D3's dispersion, relaxed 32 placings of 3 pairs of endings, and has a work of separation of 2.67 J/m² for this one", "AlPO₄(0001) is made neutral by a partly filled outer plane, and ends, before relaxing and in 2 cells of its face, in Al, O₂ at 0.7 Å, O₂ at 1.3 Å, P₂ at 1.8 Å", "Nb₃B₂ ends, before relaxing and in one cell of its face, in Nb, Nb at 0.6 Å, B at 1.3 Å, Nb₂B₂ at 2.2 Å (the cut goes through a plane of Nb₂, and leaves it partly filled, with Nb)"], "other_endings": ["in the same DFT with Nb₃B₂ ending in Nb, Nb₂ at 0.6 Å, Nb at 1.3 Å, B at 1.9 Å, which ranks 0.14 J/m² behind: electron barrier 2.80 eV, hole barrier 5.04 eV, dipole +0.70 eV and work of separation 2.23 J/m², with a bare work function of 4.80 eV for Nb₃B₂ and Nb–O nearest across (its joined cell's furthest atom, of O, moved 1.18 Å; less sure, for a rearranged bare slab)", "in the same DFT with Nb₃B₂ ending in B, Nb₂B₂ at 0.9 Å, B at 1.8 Å, Nb at 2.5 Å, which ranks 0.89 J/m² behind: electron barrier 3.31 eV, hole barrier 4.54 eV, dipole +0.23 eV and work of separation 1.48 J/m², with a bare work function of 4.84 eV for Nb₃B₂ and B–O nearest across (its joined cell's furthest atom, of O, moved 0.91 Å; less sure, for a rearranged bare slab)"], "bonding": "shortest distance across 2.16 Å (Nb–O, the film's atom first); contacts within 1.17 times their covalent radii and 0.7 Å of both atoms' shortest: Nb–O 13.3 per nm² at 2.16–2.68 Å, B–Al 2.4 per nm² at 2.23–2.32 Å, Nb–Al 3.6 per nm² at 2.59–2.97 Å, Nb–P 1.2 per nm² at 2.92 Å", "structure": {"cell_A": [[-7.338, -4.237, 0.0], [4.892, -8.473, 0.0], [0.0, 0.0, 48.0]], "symbols": "Al O O O O P P O O O O Al Al O O O O P P O O O O Al Al O O O O P P O O O O Al Al O O O O P P O O O O Al Al O O O O P P O O O O Al Al O O O O P P O O O O Al Al O O O O P P O O O O Al Al O O O O P P O O O O Al Al O O O O P P O O O O Al Al O O O O P P O O O O Al Al O O O O P P O O O O Al Al O O O O P P O O O O Al Nb Nb B Nb Nb B B B Nb Nb Nb Nb B Nb Nb B B B Nb Nb Nb Nb B Nb Nb B B B Nb Nb Nb Nb B Nb Nb B B B Nb Nb Nb Nb B Nb Nb B B B Nb Nb Nb Nb B Nb Nb B B B Nb Nb Nb Nb B Nb Nb B B B Nb Nb Nb Nb B Nb Nb B B B Nb Nb Nb Nb B Nb Nb B B B Nb Nb", "substrate_atoms": 144, "positions_from_the_learned_potential_A": [[1.74, -3.34, 7.85], [0.48, -3.97, 6.77], [-4.81, -4.04, 6.51], [-1.26, -5.64, 7.86], [-5.96, -5.86, 7.89], [-0.47, -4.42, 7.92], [-5.18, -4.5, 7.83], [-1.17, -3.16, 8.47], [-3.87, -7.63, 8.46], [0.85, -4.55, 9.0], [-4.12, -4.65, 8.96], [-1.2, -1.93, 9.69], [-3.58, -6.18, 9.64], [0.33, -1.72, 10.48], [-2.1, -5.99, 10.48], [-2.23, -2.43, 10.99], [-4.7, -6.68, 10.92], [1.26, -2.26, 11.56], [-3.62, -2.27, 11.57], [0.79, -3.62, 12.09], [-4.1, -3.62, 12.09], [-1.15, -5.51, 12.72], [-6.05, -5.51, 12.72], [-0.19, -4.24, 13.39], [-5.08, -4.24, 13.39], [-1.15, -2.96, 14.06], [-3.6, -7.2, 14.06], [0.79, -4.85, 14.7], [-4.1, -4.85, 14.7], [-1.13, -1.95, 15.21], [-3.57, -6.19, 15.21], [0.29, -1.74, 15.72], [-2.15, -5.98, 15.72], [-1.99, -2.48, 16.35], [-4.43, -6.72, 16.35], [1.32, -2.28, 17.02], [-3.57, -2.28, 17.02], [0.7, -3.76, 17.69], [-4.2, -3.76, 17.69], [-1.08, -5.36, 18.32], [-5.98, -5.36, 18.32], [-0.19, -4.24, 18.83], [-5.08, -4.24, 18.83], [-1.08, -3.11, 19.35], [-3.53, -7.35, 19.35], [0.7, -4.72, 19.98], [-4.2, -4.72, 19.98], [-1.13, -1.95, 20.65], [-3.57, -6.19, 20.65], [0.46, -1.76, 21.32], [-1.99, -5.99, 21.32], [-2.15, -2.49, 21.95], [-4.6, -6.73, 21.95], [-6.01, -6.51, 22.45], [-3.58, -2.31, 22.46], [0.82, -3.62, 22.99], [-4.09, -3.64, 23.04], [-1.17, -5.5, 23.62], [-6.03, -5.5, 23.61], [-0.24, -4.17, 24.24], [-5.0, -4.34, 24.37], [-1.22, -2.81, 24.77], [-3.41, -7.46, 25.26], [0.65, -4.83, 25.63], [-4.07, -5.12, 25.65], [-1.09, -1.75, 25.86], [-3.79, -6.45, 26.32], [0.34, -1.47, 26.27], [-2.74, -6.19, 27.44], [-1.77, -2.27, 27.15], [-4.98, -7.05, 27.14], [1.71, -10.22, 28.12], [4.19, -7.57, 7.85], [2.93, -8.21, 6.77], [-2.36, -8.27, 6.51], [1.18, -9.88, 7.86], [-3.51, -10.1, 7.89], [1.97, -8.65, 7.92], [-2.73, -8.74, 7.83], [1.28, -7.39, 8.47], [-1.42, -11.87, 8.46], [3.3, -8.79, 9.0], [-1.68, -8.89, 8.96], [1.24, -6.17, 9.69], [-1.14, -10.41, 9.64], [2.77, -5.96, 10.48], [0.34, -10.23, 10.48], [0.22, -6.67, 10.99], [-2.25, -10.92, 10.92], [3.71, -6.5, 11.56], [-1.18, -6.51, 11.57], [3.24, -7.86, 12.09], [-1.66, -7.86, 12.09], [1.29, -9.75, 12.72], [-3.6, -9.75, 12.72], [2.26, -8.47, 13.39], [-2.63, -8.47, 13.39], [1.29, -7.2, 14.06], [-1.15, -11.43, 14.06], [3.24, -9.09, 14.7], [-1.66, -9.09, 14.7], [1.32, -6.19, 15.21], [-1.13, -10.43, 15.21], [2.74, -5.98, 15.72], [0.29, -10.22, 15.72], [0.46, -6.72, 16.35], [-1.99, -10.95, 16.35], [3.76, -6.52, 17.02], [-1.13, -6.52, 17.02], [3.14, -7.99, 17.69], [-1.75, -7.99, 17.69], [1.36, -9.6, 18.32], [-3.53, -9.6, 18.32], [2.25, -8.47, 18.83], [-2.64, -8.47, 18.83], [1.36, -7.35, 19.35], [-1.08, -11.58, 19.35], [3.14, -8.95, 19.98], [-1.75, -8.95, 19.98], [1.32, -6.19, 20.65], [-1.13, -10.43, 20.65], [2.9, -5.99, 21.32], [0.46, -10.23, 21.32], [0.29, -6.73, 21.95], [-2.15, -10.97, 21.95], [3.77, -6.53, 22.44], [-1.13, -6.51, 22.46], [3.22, -7.89, 22.9], [-1.66, -7.84, 23.0], [1.24, -9.77, 23.61], [-3.57, -9.81, 23.65], [2.14, -8.41, 24.13], [-2.5, -8.6, 24.3], [1.17, -7.11, 24.72], [-0.95, -11.6, 25.3], [3.11, -8.91, 25.49], [-1.44, -9.2, 25.53], [0.92, -6.31, 25.99], [-0.89, -10.42, 26.25], [2.17, -6.31, 26.92], [0.53, -10.13, 26.75], [-0.28, -6.9, 26.7], [-1.8, -10.73, 27.5], [-1.18, -6.87, 28.22], [0.27, -1.94, 41.49], [-4.42, -6.52, 40.84], [-1.45, -2.92, 40.15], [0.62, -3.61, 39.33], [-1.97, -5.1, 39.49], [-5.98, -5.54, 39.42], [-4.43, -4.64, 39.4], [-1.55, -2.98, 38.41], [-4.39, -6.5, 37.82], [-3.37, -4.03, 37.24], [0.31, -1.91, 37.17], [-0.73, -4.39, 36.56], [-5.2, -5.09, 35.93], [-3.07, -5.74, 34.99], [1.64, -3.02, 34.99], [-2.31, -3.42, 34.99], [-0.76, -2.52, 34.99], [-5.2, -5.08, 34.08], [-0.71, -4.39, 33.41], [0.31, -1.91, 32.78], [-3.36, -4.03, 32.79], [-4.39, -6.5, 32.18], [-1.53, -2.95, 31.59], [0.61, -3.61, 30.57], [-2.01, -5.08, 30.57], [-5.95, -5.52, 30.54], [-4.42, -4.64, 30.66], [-1.5, -2.91, 29.85], [-4.29, -6.45, 29.16], [0.35, -1.83, 28.36], [1.9, -4.77, 41.49], [-2.79, -9.34, 40.84], [0.18, -5.75, 40.15], [2.25, -6.44, 39.33], [-0.34, -7.93, 39.49], [-4.35, -8.36, 39.42], [-2.8, -7.47, 39.4], [0.08, -5.8, 38.41], [-2.76, -9.33, 37.82], [-1.74, -6.85, 37.24], [1.94, -4.73, 37.17], [0.9, -7.21, 36.56], [-3.57, -7.91, 35.93], [-1.44, -8.57, 34.99], [3.27, -5.84, 34.99], [-0.68, -6.25, 34.99], [0.87, -5.34, 34.99], [-3.57, -7.91, 34.07], [0.91, -7.21, 33.41], [1.93, -4.73, 32.78], [-1.73, -6.85, 32.76], [-2.77, -9.32, 32.17], [0.08, -5.8, 31.51], [2.24, -6.45, 30.57], [-0.37, -7.97, 30.51], [-4.33, -8.35, 30.53], [-2.79, -7.44, 30.64], [0.13, -5.76, 29.72], [-2.65, -9.33, 29.16], [2.03, -4.67, 28.37], [3.53, -7.59, 41.49], [-6.05, -3.69, 40.84], [1.81, -8.57, 40.15], [-1.01, -0.79, 39.33], [-3.6, -2.28, 39.49], [-2.72, -11.18, 39.42], [-1.17, -10.29, 39.4], [1.71, -8.63, 38.41], [-6.02, -3.68, 37.82], [-0.11, -9.68, 37.24], [3.57, -7.55, 37.17], [-2.36, -1.56, 36.56], [-1.94, -10.74, 35.93], [-4.7, -2.92, 34.99], [0.01, -0.2, 34.99], [0.95, -9.07, 34.99], [2.5, -8.16, 34.99], [-1.94, -10.73, 34.07], [-2.35, -1.55, 33.42], [3.56, -7.56, 32.77], [-0.11, -9.67, 32.78], [-6.02, -3.68, 32.18], [1.72, -8.64, 31.5], [-1.0, -0.77, 30.6], [-3.64, -2.33, 30.6], [-2.71, -11.19, 30.55], [-1.17, -10.29, 30.67], [1.8, -8.62, 29.67], [-5.96, -3.59, 29.15], [3.47, -7.47, 28.36]], "relaxed_positions_A": [[1.74, -3.34, 7.85], [0.48, -3.97, 6.77], [-4.81, -4.04, 6.51], [-1.26, -5.64, 7.86], [-5.96, -5.86, 7.89], [-0.47, -4.42, 7.92], [-5.18, -4.5, 7.83], [-1.17, -3.16, 8.47], [-3.87, -7.63, 8.46], [0.85, -4.55, 9.0], [-4.12, -4.65, 8.96], [-1.2, -1.93, 9.69], [-3.58, -6.18, 9.64], [0.33, -1.72, 10.48], [-2.1, -5.99, 10.48], [-2.23, -2.43, 10.99], [-4.7, -6.68, 10.92], [1.26, -2.26, 11.56], [-3.62, -2.27, 11.57], [0.79, -3.62, 12.09], [-4.1, -3.62, 12.09], [-1.15, -5.51, 12.72], [-6.05, -5.51, 12.72], [-0.19, -4.24, 13.39], [-5.08, -4.24, 13.39], [-1.15, -2.96, 14.06], [-3.6, -7.2, 14.06], [0.79, -4.85, 14.7], [-4.1, -4.85, 14.7], [-1.13, -1.95, 15.21], [-3.57, -6.19, 15.21], [0.29, -1.74, 15.72], [-2.15, -5.98, 15.72], [-1.99, -2.48, 16.35], [-4.43, -6.72, 16.35], [1.32, -2.28, 17.02], [-3.57, -2.28, 17.02], [0.7, -3.76, 17.69], [-4.2, -3.76, 17.69], [-1.08, -5.36, 18.32], [-5.98, -5.36, 18.32], [-0.19, -4.24, 18.83], [-5.08, -4.24, 18.83], [-1.08, -3.11, 19.35], [-3.53, -7.35, 19.35], [0.7, -4.72, 19.98], [-4.2, -4.72, 19.98], [-1.13, -1.95, 20.65], [-3.57, -6.19, 20.65], [0.46, -1.76, 21.32], [-1.99, -5.99, 21.32], [-2.15, -2.49, 21.95], [-4.6, -6.73, 21.95], [-6.01, -6.5, 22.47], [-3.58, -2.3, 22.47], [0.8, -3.6, 22.99], [-4.09, -3.63, 23.05], [-1.17, -5.47, 23.6], [-6.03, -5.48, 23.6], [-0.26, -4.15, 24.26], [-5.01, -4.32, 24.41], [-1.23, -2.8, 24.82], [-3.39, -7.36, 25.19], [0.66, -4.82, 25.6], [-4.13, -5.1, 25.71], [-1.07, -1.72, 25.9], [-3.79, -6.45, 26.33], [0.37, -1.48, 26.3], [-2.73, -6.19, 27.45], [-1.76, -2.19, 27.2], [-4.93, -7.13, 27.13], [1.62, -10.22, 28.14], [4.19, -7.57, 7.85], [2.93, -8.21, 6.77], [-2.36, -8.27, 6.51], [1.18, -9.88, 7.86], [-3.51, -10.1, 7.89], [1.97, -8.65, 7.92], [-2.73, -8.74, 7.83], [1.28, -7.39, 8.47], [-1.42, -11.87, 8.46], [3.3, -8.79, 9.0], [-1.68, -8.89, 8.96], [1.24, -6.17, 9.69], [-1.14, -10.41, 9.64], [2.77, -5.96, 10.48], [0.34, -10.23, 10.48], [0.22, -6.67, 10.99], [-2.25, -10.92, 10.92], [3.71, -6.5, 11.56], [-1.18, -6.51, 11.57], [3.24, -7.86, 12.09], [-1.66, -7.86, 12.09], [1.29, -9.75, 12.72], [-3.6, -9.75, 12.72], [2.26, -8.47, 13.39], [-2.63, -8.47, 13.39], [1.29, -7.2, 14.06], [-1.15, -11.43, 14.06], [3.24, -9.09, 14.7], [-1.66, -9.09, 14.7], [1.32, -6.19, 15.21], [-1.13, -10.43, 15.21], [2.74, -5.98, 15.72], [0.29, -10.22, 15.72], [0.46, -6.72, 16.35], [-1.99, -10.95, 16.35], [3.76, -6.52, 17.02], [-1.13, -6.52, 17.02], [3.14, -7.99, 17.69], [-1.75, -7.99, 17.69], [1.36, -9.6, 18.32], [-3.53, -9.6, 18.32], [2.25, -8.47, 18.83], [-2.64, -8.47, 18.83], [1.36, -7.35, 19.35], [-1.08, -11.58, 19.35], [3.14, -8.95, 19.98], [-1.75, -8.95, 19.98], [1.32, -6.19, 20.65], [-1.13, -10.43, 20.65], [2.9, -5.99, 21.32], [0.46, -10.23, 21.32], [0.29, -6.73, 21.95], [-2.15, -10.97, 21.95], [3.77, -6.53, 22.46], [-1.13, -6.5, 22.47], [3.22, -7.88, 22.9], [-1.65, -7.84, 22.99], [1.25, -9.75, 23.6], [-3.57, -9.79, 23.64], [2.15, -8.39, 24.16], [-2.51, -8.57, 24.32], [1.16, -7.09, 24.69], [-0.99, -11.55, 25.23], [3.16, -8.88, 25.49], [-1.48, -9.18, 25.56], [0.92, -6.3, 25.96], [-0.89, -10.4, 26.23], [2.18, -6.31, 26.86], [0.55, -10.13, 26.66], [-0.29, -6.86, 26.67], [-1.76, -10.75, 27.49], [-1.16, -6.93, 28.21], [0.28, -1.95, 41.57], [-4.41, -6.52, 40.92], [-1.44, -2.93, 40.23], [0.63, -3.62, 39.41], [-1.95, -5.11, 39.57], [-5.97, -5.54, 39.5], [-4.42, -4.65, 39.48], [-1.54, -2.99, 38.49], [-4.38, -6.51, 37.9], [-3.36, -4.04, 37.32], [0.32, -1.92, 37.25], [-0.72, -4.4, 36.64], [-5.19, -5.1, 36.01], [-3.06, -5.75, 35.07], [1.65, -3.03, 35.07], [-2.3, -3.43, 35.07], [-0.75, -2.52, 35.07], [-5.18, -5.09, 34.15], [-0.7, -4.39, 33.48], [0.33, -1.91, 32.86], [-3.35, -4.05, 32.84], [-4.37, -6.51, 32.25], [-1.51, -2.96, 31.64], [0.64, -3.62, 30.61], [-2.0, -5.07, 30.62], [-5.95, -5.53, 30.59], [-4.42, -4.65, 30.66], [-1.46, -2.9, 29.88], [-4.31, -6.48, 29.2], [0.32, -1.82, 28.44], [1.91, -4.77, 41.57], [-2.78, -9.35, 40.92], [0.19, -5.76, 40.23], [2.26, -6.45, 39.41], [-0.32, -7.94, 39.57], [-4.34, -8.37, 39.5], [-2.79, -7.47, 39.48], [0.09, -5.81, 38.49], [-2.75, -9.33, 37.9], [-1.73, -6.86, 37.32], [1.95, -4.74, 37.25], [0.92, -7.22, 36.64], [-3.56, -7.92, 36.01], [-1.43, -8.58, 35.07], [3.29, -5.85, 35.07], [-0.67, -6.26, 35.07], [0.88, -5.35, 35.07], [-3.55, -7.92, 34.14], [0.92, -7.22, 33.47], [1.95, -4.74, 32.84], [-1.72, -6.86, 32.81], [-2.75, -9.33, 32.24], [0.09, -5.81, 31.54], [2.25, -6.46, 30.6], [-0.37, -7.97, 30.57], [-4.33, -8.36, 30.57], [-2.79, -7.45, 30.66], [0.15, -5.76, 29.73], [-2.63, -9.32, 29.2], [2.07, -4.78, 28.41], [3.54, -7.6, 41.57], [-6.04, -3.7, 40.92], [1.82, -8.58, 40.23], [-1.0, -0.8, 39.41], [-3.59, -2.29, 39.57], [-2.71, -11.19, 39.5], [-1.16, -10.3, 39.48], [1.72, -8.64, 38.49], [-6.01, -3.69, 37.9], [-0.1, -9.69, 37.32], [3.58, -7.56, 37.25], [-2.35, -1.57, 36.64], [-1.93, -10.74, 36.01], [-4.69, -2.93, 35.07], [0.02, -0.2, 35.07], [0.96, -9.08, 35.07], [2.51, -8.17, 35.07], [-1.93, -10.74, 34.14], [-2.34, -1.56, 33.48], [3.57, -7.56, 32.84], [-0.1, -9.68, 32.83], [-6.0, -3.68, 32.25], [1.73, -8.64, 31.51], [-0.99, -0.77, 30.64], [-3.62, -2.35, 30.63], [-2.71, -11.21, 30.57], [-1.16, -10.31, 30.69], [1.83, -8.62, 29.68], [-5.94, -3.61, 29.19], [3.49, -7.46, 28.38]], "largest_force_eV_per_A": 0.034}, "notes_on_the_results": {"warnings": ["AlPO₄'s bare levels, and so the dipole, are those of its partly filled plane, and may be far from a real surface's. So may the line-up, where the crystals hardly bond.", "Alone, the slab of AlPO₄ has rearranged, moving an atom of Al by 2.5 Å. Its bare levels are that slab's, and the work is measured against it."]}, "run_times": ["structure search with the learned potential PET-MAD and D3 (234 atoms): 700 s on 16 vCPUs (AMD EPYC).", "r²SCAN+rVV10 potentials and edges of a bulk crystal in our DFT code (18 atoms): 5 s on 16 vCPUs (AMD EPYC).", "HSE06 band edges of a bulk crystal in our DFT code (18 atoms): 13 s on 16 vCPUs (AMD EPYC).", "r²SCAN+rVV10 relaxation of a slab in our DFT code, 7 runs (90 to 234 atoms): 94 to 829 s each on 16 vCPUs (AMD EPYC, Intel Xeon).", "r²SCAN+rVV10 single point of a slab in our DFT code, 3 runs (234 atoms): 194 to 407 s each on 60 vCPUs (AMD EPYC, Intel Xeon).", "r²SCAN+rVV10 single point of a slab in our DFT code, 4 runs (90 to 144 atoms): 71 to 120 s each on 16 vCPUs (AMD EPYC, Intel Xeon)."]}